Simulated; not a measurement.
{"formula": "Fr3IO5", "space_group": "Cmcm", "property": "orbital make-up of the electronic states", "method": {"name": "r²SCAN, with Löwdin's projections of the states", "program": "our DFT code", "known_error": "In our tests on 61 crystals, our DFT code and VASP agreed within 0.05 eV on a centre and 1 point on a share nine times in ten, but another choice of orbitals often changes a share by 10 to 60% of itself, and typically moves a centre by 0.1 eV, or by 0.3 for an early metal's d and 0.7 for a metal's p."}, "notes": ["Our DFT code projects the states on free atoms' orbitals, made orthogonal by Löwdin's method, and our own script averages over energy, so counts and shares are approximate.", "A shell's centre is the mean energy of the middle 80% of its filled states, over all its element's atoms, and its marks are the means around their 10% and 90% points. Its count includes its share of the bonds, so a formally empty shell has one too.", "What a shell has below the lowest energy that is counted, as in the 2s bands of N, O and F, is left out, so its count can be short.", "Energies are from the valence-band top, and states are counted down to −12 eV. A shell may have gaps between its marks, so its centre is a mean and needn't be a level. Weight in a distant band can pull a mark far out, and the centre too.", "The shares of the highest filled and the lowest empty state are means over any states that are degenerate with them. Those within 0.3 eV can differ, since a flatter band nearby can outweigh that state.", "These states are calculated without spin–orbit coupling, which would split I 5p.", "The remaining notes are on the crystal's structure and ground state.", "Nearly all the compounds of Fr from which the hull is built are copies of like elements' compounds, so a missing competing phase is likelier than usual.", "The gap in r²SCAN is typically 20 to 30% too narrow, by our tests."], "caution": "Some of these results are doubtful; see the notes after them.", "structure": {"cell": {"a": 9.879, "b": 8.988, "c": 9.507}, "sites": [["Fr", "4c", 0, 0.2046, 0.25], ["Fr", "8e", 0.2714, 0, 0], ["I", "4c", 0, 0.7437, 0.25], ["O", "4c", 0, 0.5398, 0.25], ["O", "8f", 0, 0.1676, 0.5756], ["O", "8g", 0.1887, 0.75, 0.25]], "relaxed_in": "r²SCAN", "starting_structure": "a guess, made by putting other elements into another crystal's structure, with its cell estimated from like compounds, by learned potentials and a fit to DFT's volumes"}, "values": {"filled_shells": {"I 5p": {"electrons_per_atom": 1.6, "centre_eV": -5.39, "lower_mark_eV": -6.7, "upper_mark_eV": -4.6}, "O 2p": {"electrons_per_atom": 5.1, "centre_eV": -1.96, "lower_mark_eV": -5.7, "upper_mark_eV": -0.3}}, "shares_within_0.3_eV_of_the_valence_band_top_percent": {"O 2p": 97, "the rest": 3}, "shares_within_0.3_eV_of_the_conduction_band_bottom_percent": {"O 2p": 39, "the rest": 61}, "shares_of_the_highest_filled_state_percent": {"O 2p": 97, "the rest": 3}, "shares_of_the_lowest_empty_state_percent": {"O 2p": 35, "the rest": 65}}, "ground_state": {"method": "r²SCAN", "program": "our DFT code", "energy_above_hull_meV_per_atom": 0, "magnetic_order": "none"}, "notes_on_the_results": {"notes": ["The rest of the states lies in shells that aren't named, such as most elements' outer s, or in no orbital, as between the atoms. At the conduction-band bottom it is so large that the named shells are a poor description. Most metals' empty p shells aren't projected on, so their neighbours' counts and shares take in part of that weight."]}, "run_times": {"this_property": ["Our DFT code, r²SCAN single point with density of states (18 atoms, 48 k-points, 486-point k-mesh for the density of states): 67 s on 16 vCPUs (Intel Xeon)."]}}